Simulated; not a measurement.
{"formula": "Sc2AsS", "space_group": "P6_3/mmc", "property": "plasma frequency and Fermi velocity", "method": {"name": "r²SCAN", "program": "The DFT code and BoltzTraP2 26.3.1", "known_error": "In our tests on 28 metals, its plasma frequencies missed the measured ones by 13% in the median and were mostly too high, most of all in the magnets Fe and FeSn, at 1.7 and 2.6 times the measured."}, "notes": ["BoltzTraP2 interpolated the bands from 305 irreducible k-points. The sums over the Fermi surface are at 300 K, without spin–orbit coupling. The plasma frequency is Drude's, unscreened. All electrons are taken to have one mean free path λ, which isn't calculated. Correlations that make electrons heavier are left out."], "structure": {"cell": {"a": 3.759, "c": 12.689}, "sites": [["Sc", "4f", "1/3", "2/3", 0.6207], ["As", "2a", 0, 0, 0], ["S", "2c", "1/3", "2/3", 0.25]], "relaxed_in": "r²SCAN", "starting_structure": "a guess, made by putting other elements into a known structure and scaling its cell"}, "values": {"plasma_frequency_eV": 3.78, "rms_fermi_velocity_1e5_m_per_s": 4.73, "resistivity_times_mean_free_path_1e-16_ohm_m2": 17.1, "lowest_plasma_frequency_eV": 2.76, "highest_plasma_frequency_eV": 4.19, "resistivity_times_mean_free_path_along_best_axis_1e-16_ohm_m2": 14.4, "resistivity_times_mean_free_path_along_worst_axis_1e-16_ohm_m2": 26.9}, "ground_state": {"method": "r²SCAN", "program": "dft", "energy_above_hull_meV_per_atom": 35, "magnetic_order": "none"}, "notes_on_the_results": {"notes": ["The plasma frequency is 4.19 eV in the ab plane and 2.76 along c, with a root mean square of 3.78. On their own k-mesh, these sums have 0.47 states per eV and atom at the Fermi level.", "The resistivity times λ is 14.4 × 10⁻¹⁶ Ω m² in the ab plane and 26.9 along c, with a harmonic mean of 17.1.", "The remaining notes are on the crystal's structure and ground state.", "Another structure of this formula, one built by analogy with a form of Y₂AsS, in space group R-3m, lies 28 meV per atom below the crystal."]}, "run_times": {"this_property": ["r²SCAN single point with band energies, 2 runs (8 atoms, 363 k-points): 14 s (bands at 57 k-points) and 22 s (bands at 144 k-points) on 4 vCPUs (AMD EPYC).", "r²SCAN single point with band energies, 3 runs (8 atoms, 363 k-points): from 10 s to 11 s (both of those: bands at 320 k-points) on 16 vCPUs (AMD EPYC), summing to 32 s.", "BoltzTraP2, band interpolation and Boltzmann transport, 3 runs (8 atoms, 2 bands): from 4 s (57 irreducible k-points) to 4 s (305 irreducible k-points) on 4 vCPUs (Intel Xeon), summing to 12 s.", "Together these used 12 vCPU-minutes."]}}